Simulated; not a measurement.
{"formula": "Ba2AuN2", "space_group": "C2/c", "property": "a calculation that gave no result", "of": {"calculation": "the phonons' Boltzmann equation", "settings": {"functional": "r2SCAN", "temperature": 300, "grain": 100}}, "method": {"name": "the phonons' Boltzmann equation, for the crystal as relaxed in r²SCAN", "program": "dft"}, "notes": ["The remaining notes are on the crystal's structure and ground state.", "r²SCAN can give a metal moments that are too large, or that the real one lacks, and can choose the wrong order."], "caution": "The crystal's structure or ground state is in some doubt; see the notes after the results.", "structure": {"cell": {"a": 15.735, "b": 4.388, "c": 7.364, "beta": 101.54}, "sites": [["Ba", "8f", 0.1474, 0.1892, 0.145], ["Au", "4e", 0, 0.6782, 0.25], ["N", "8f", 0.2274, 0.3578, 0.5234]], "relaxed_in": "r²SCAN", "starting_structure": "a guess, made by putting other elements into another crystal's structure, and relaxing or resizing it with learned potentials"}, "ground_state": {"method": "r²SCAN", "program": "dft", "energy_above_hull_meV_per_atom": 34, "magnetic_order": "ferromagnetic", "kind_of_order_is_decided_in_this_method": false}, "notes_on_the_results": {"notes": ["The conductivity isn't settled, since in 2 of the first 2 pairs of displaced supercells the electrons settled with other magnetic moments than the crystal's at rest. The supercells have other k-points and another smearing than the ground state, which can change a metal's moments too.", "The remaining notes are on the crystal's structure and ground state.", "The magnetic order is undecided, since a rougher run with opposed spins, which are slight within the atomic spheres, ended near or below parallel spins and wasn't followed up.", "In its magnetic order, a distortion strains the crystal by up to 0.6% and shifts atoms by up to 0.07 Å, which is averaged out in the structure that is given."]}, "run_times": {"this_calculation": ["Drawing of randomly displaced supercells: 2 s on 4 vCPUs (AMD EPYC).", "r²SCAN single point, 4 runs (spin-polarised): from 3.6 min (60 atoms, 18 k-points) to 8.2 min (100 atoms, 12 k-points) on 16 vCPUs (AMD EPYC), summing to 23 min.", "Together these used 6.2 vCPU-hours."]}}